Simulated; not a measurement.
{"title": "P (adatom) + Si (top layer) → P (top layer) + Si (adatom), on Si(001)-2×1", "sort": "incorporation of an adatom", "process": "epitaxy on Si from the vapour, or its doping, pretreatment or contamination", "equation": "P (adatom) + Si (top layer) → P (top layer) + Si (adatom)", "surface": "Si(001)-2×1: rows of dimers, eight to a cell. It is clean.", "series": [{"series": "incorporation of an adatom, as the dopant changes (crystal: Si; face: (001)-2×1; cover: none)", "what_changes": "the dopant", "here": "P"}, {"series": "incorporation of an adatom, as the crystal changes (dopant: P; face: (001)-2×1; cover: none)", "what_changes": "the crystal", "here": "Si"}, {"series": "incorporation of an adatom, as the strain changes (dopant: P; crystal: Si; face: (001)-2×1; cover: none)", "what_changes": "the strain", "here": "none"}, {"series": "incorporation of an adatom, as the top layers change (dopant: P; crystal: Si; face: (001)-2×1; cover: none)", "what_changes": "the top layers", "here": "the crystal's own"}], "method": {"slab": "The slab has 7 atomic layers, and was built at the bulk's r²SCAN+rVV10 lattice constants. Its lowest two layers are held, as is the underside's ending of H. The top's reconstruction and cover were chosen, and weren't tested against others. For this record DFT relaxed all but the 64 held atoms of the slab's 145 (Si₁₁₂PH₃₂), in a periodic cell of 15.37 by 15.37 Å at 90° (2.36 nm²) that is 22.5 Å high.", "dft": "Plane-wave PAW DFT in our DFT code, with a cutoff of 510 eV (around which the plane waves fade out), the single k-point (0.25, 0.25), Gaussian smearing of 0.02 eV and a dipole correction. Structures were converged on r²SCAN+rVV10's own forces, to 0.03 eV/Å unless a doubt says otherwise, by our optimiser, in which a learned potential only chooses the next point. Each energy is then a single point with a search for lower electronic states, magnetic ones included. The values in HSE06-D3(BJ), rev-vdW-DF2 and RPBE are such single points on r²SCAN+rVV10's structures, and not those methods' own minima or saddles. RPBE has no dispersion term, so can put a state that dispersion binds, as it does a large adsorbed molecule, far too high.", "search": "Where a state's sites or forms were searched, that was done with the potential PET-MAD (PET-MAD-S 1.6, learned from r²SCAN without spin), with D3(BJ) added. DFT relaxed the lowest few, and its lowest is given, passing over any that were seen to have split or swapped atoms. A lower form may exist.", "warnings": "The optimiser's points go through the program's interface for dynamics, which can warn of a trajectory's energy whenever the search jumps to an unrelated structure. A real change of electronic state at a given structure shows against its single point, and is then listed as a doubt."}, "known_errors": ["This sort of energy hasn't been checked against measurements.", "On our structures, mostly of non-metals, VASP's single points repeated 133 of r²SCAN+rVV10's barriers to 0.008 eV on average (1% of their mean size), and 159 reaction energies to 0.012 eV (1%). A finer k-mesh moved such values by under 0.01 eV on average (under 1%), and by 0.17 eV at most.", "Energies are electronic ones, extrapolated to no smearing, with no zero-point, thermal or entropy terms and no spin–orbit coupling. They hold for this slab and coverage, and the slab's size wasn't varied for this case."], "values": [{"quantity": "incorporation energy", "definition": "The change in energy as an adatom of P and one Si atom of the top layer swap roles, which is negative where that is favoured. Each adatom is in the lowest place that was found near the site. No path between the two was calculated.", "eV": {"r²SCAN+rVV10": -0.4, "HSE06-D3(BJ)": -0.37, "rev-vdW-DF2": -0.36, "RPBE": -0.34}, "agreement": "The slab's 3 methods with dispersion agree on the sign, and span 0.04 eV, or 10% of r²SCAN+rVV10's value. RPBE, without dispersion, has the same sign as r²SCAN+rVV10."}], "notes": ["HSE06-D3(BJ)'s values are less sure, since the program warned of the state “P as an adatom” and the state “P in the top layer, and the Si atom that it displaced as an adatom nearby” (dispersion reference change)."], "states": {"about": "All of these are r²SCAN+rVV10's, unless a key names another method. An atom's number is its place in the cell, and a bonded neighbour is any atom within about 1.3 times the sum of the covalent radii, which at a saddle can be a mere contact. Bader's charges are left out where their basins were doubtful, and on a slab with covalent bonds between like atoms, where their signs can mislead. Löwdin's are on another scale, and are too positive by the electrons that their orbitals miss, as their mean shows. Atoms' moments are Hirshfeld's. A slab's gap and edges are those of the whole thin slab at its k-points, surface states and underside included, so they aren't the material's own. Those points omit Γ, so they can overstate even the slab's gap, and serve only to compare states. The dipole is the whole cell's, and is positive where its positive end is on top.", "each": [{"state": "P as an adatom", "formula": "Si₁₁₂PH₃₂", "forms_relaxed_by_dft": 5, "bonded_neighbours_Å": {"P145": "Si22 2.27, Si6 2.27, Si10 2.29", "Si11": "Si12 2.34, Si27 2.38, Si23 2.39"}, "loewdin_charges_e": {"P145": -0.07, "Si11": -0.12, "mean of all atoms": 0.04}, "moments_muB": {"cell": 1.0, "Si5": 0.54}, "gap_eV": {"r²SCAN+rVV10": 0.53, "HSE06-D3(BJ)": 0.88}, "band_edges_from_the_vacuum_eV": {"r²SCAN+rVV10": {"highest_filled": -5.24, "lowest_empty": -4.71}, "HSE06-D3(BJ)": {"highest_filled": -5.38, "lowest_empty": -4.5}}, "dipole_e_Å": -0.31, "positions_Å": "Si6 2.90 4.01 14.85; Si10 2.78 7.54 14.85; Si11 8.30 7.68 15.27; Si12 10.52 7.69 14.53; Si22 3.83 5.78 13.49; Si23 7.79 5.88 13.80; Si27 7.78 9.49 13.80; P145 3.98 5.80 15.75"}, {"state": "P in the top layer, and the Si atom that it displaced as an adatom nearby", "formula": "Si₁₁₂PH₃₂", "forms_relaxed_by_dft": 8, "bonded_neighbours_Å": {"Si145": "Si12 2.34, Si16 2.37, Si28 2.41", "P11": "Si27 2.29, Si23 2.31, Si12 2.31"}, "loewdin_charges_e": {"Si145": -0.02, "P11": -0.16, "mean of all atoms": 0.04}, "moments_muB": {"cell": 1.0, "Si15": 0.57}, "gap_eV": {"r²SCAN+rVV10": 0.63, "HSE06-D3(BJ)": 1.0}, "band_edges_from_the_vacuum_eV": {"r²SCAN+rVV10": {"highest_filled": -5.31, "lowest_empty": -4.68}, "HSE06-D3(BJ)": {"highest_filled": -5.47, "lowest_empty": -4.47}}, "dipole_e_Å": -0.3, "positions_Å": "P11 8.22 7.68 15.05; Si12 10.53 7.86 14.97; Si16 10.74 11.38 15.00; Si23 7.83 5.79 13.78; Si27 7.77 9.49 13.73; Si28 11.50 9.61 13.55; Si145 11.89 9.51 15.92"}]}, "run_times": ["relaxations with the learned potential PET-MAD and D3(BJ), 2 runs (145 atoms): 195 to 563 s each on 8 vCPUs (AMD EPYC, Intel Xeon).", "r²SCAN+rVV10 relaxation in our DFT code, with the learned potential PET-MAD choosing the steps, 13 runs (145 atoms): 208 to 680 s each on 16 vCPUs (AMD EPYC).", "r²SCAN+rVV10 single point in our DFT code, with a search for lower electronic states, 13 runs (145 atoms): 117 to 255 s each on 16 vCPUs (AMD EPYC).", "rev-vdW-DF2 single point in our DFT code, with a search for lower electronic states, 2 runs (145 atoms): 66 to 68 s each on 16 vCPUs (AMD EPYC).", "RPBE single point in our DFT code, with a search for lower electronic states, 2 runs (145 atoms): 64 s each on 16 vCPUs (AMD EPYC).", "HSE06-D3(BJ) single point in our DFT code, with a search for lower electronic states (145 atoms): 402 s on 16 vCPUs (AMD EPYC).", "HSE06-D3(BJ) single point in our DFT code, with a search for lower electronic states (145 atoms): 20 s on one H100."]}